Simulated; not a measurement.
{"material": "P6₃/mmc C(0001) on I-42d AgInTe₂(110)", "family": "metals on semiconductors and insulators", "design": {"substrate": "AgInTe2", "film": "C P6_3/mmc", "fit": 1}, "method": "One abrupt interface between two stoichiometric slabs in vacuum, at 0 K, with the film strained to the substrate. Indices are on the axes of each space group's standard setting. Each crystal was relaxed beforehand in r²SCAN+rVV10 in VASP. The learned potential PET-MAD ranked its faces and endings, and with D3 chose the arrangement, and but for magnetic metals and some other magnets set the film's thinning and inner displacements and each slab's far face, which DFT holds as they are. r²SCAN+rVV10 in our DFT code (PAW, 480 eV, dipole correction) relaxed up to 6 Å on each side of the interface, and the same atoms of each slab alone, for up to three pairs of endings. The values are those of the pair with the highest work of separation less the cost of its two cuts, which is the potential's less what the bare slabs gain in DFT. Band edges are those of the unstrained bulk crystals in HSE06, plus any spin–orbit shift from r²SCAN in VASP, lined up by the atoms' potentials in each slab's middle, and followed to the interface along any field there.", "check_against_measurements": {"summary": "The barriers were compared with published measurements on 249 pairs, whatever face was measured and with a pair's two barriers related by its measured gap, and were 0.45 eV off for electrons and 0.53 for holes (root mean square), with the largest misses on wide gaps. Their differences between two substrates under one metal beat predicting none, though for electrons only narrowly without the gaps of over 5 eV, but those between two metals on one substrate didn't: they were 0.44 eV off against 0.38, though 70% of those measured at 0.2 eV or more had the right sign. The works were compared with those of 62 pairs, mostly from liquid drops on ceramics or glass and then raised by 28% (the median by which the solid metals' calculated surface energies exceed their liquids' measured surface tensions), and were 0.76 J/m² too high on average, most of all on nitrides, SiC and diamond, and their differences were worse than predicting none (1.04 against 0.54 J/m²). The dipole is unchecked. Where two metals' barriers were calculated to differ by 0.65 eV or more, the measured difference was typically a third of that, so a ranking of metals is the calculation's, and may not hold in real contacts. The 25 electron barriers that were calculated at 0.6 eV or less, with 1.5 eV or more for holes, were 0.5 eV too low on average. About a fifth of the library was added after this comparison: most of its magnets, ordered alloys and semimetals, every crystal of over 24 atoms, and those with Pr, Nd or a noble gas. Eleven electron barriers with those metals, seven of them Cr's, were then 0.77 eV off, or 0.43 without Cr on BN, which was 2.2 eV too low. Three more were stopped unfinished.", "properties": {"electron barrier": {"bar": "missed, with an error in a change of substrate of 0.63 eV, against a bar of 0.40 and 1.31 for predicting no change", "least_change_taken_as_resolved": "0.65 eV"}, "hole barrier": {"bar": "missed, with an error in a change of substrate of 0.80 eV, against a bar of 0.40 and 1.71 for predicting no change", "least_change_taken_as_resolved": "0.8 eV"}}, "failed": {"a barrier's change between two metals on one substrate": "an error of 0.44 eV, against a bar of 0.40 and 0.38 for predicting no change", "work of separation": "an error in a change of 1.04 J/m², against a bar of 0.45 and 0.54 for predicting no change"}}, "known_limit": "Against measurements of liquid metals on crystals with a gap, this method's works of separation did worse than predicting no change. They are those of ideal, clean faces, and can be many times the measured ones, above all on diamond, SiC and nitrides. Our DFT code often warns that a k-mesh, which is shifted off Γ, lacks the crystal's symmetry. For 107 bulk crystals with that warning, the HSE06 gaps were within 0.1 eV of VASP's. Its effect on the slabs is untested.", "warnings": ["Nothing tests how far the two crystals would react in time, or whether this interface could be grown. Other faces, endings or oxygen contents can give very different values."], "caution": "Some of these results are doubtful; see the notes after them.", "substrate": {"formula": "AgInTe2", "space_group": "I-42d", "lattice_lengths_A": [6.496, 6.496, 12.691], "face": "(110)", "cells_in_the_ending": 1, "outer_planes_before_relaxing": "AgInTe₂, AgInTe₂ at 2.3 Å", "on_the_relaxed_bare_face": "each element's outermost atom lies at a depth of 0.0 Å for Te, 1.1 Å for In and 1.2 Å for Ag", "hse06_gap_eV": 0.8, "r2scan_rvv10_gap_without_spin_orbit_coupling_eV": 0.55, "spin_orbit_coupling_included": true, "bare_ionisation_energy_eV": 5.23, "bare_electron_affinity_eV": 4.44}, "film": {"formula": "C", "space_group": "P6_3/mmc", "lattice_lengths_A": [2.456, 2.456, 6.64], "face": "(0001)", "cells_in_the_ending": 1, "outer_planes_before_relaxing": "C₂, C₂ at 3.3 Å", "note": "The lattice lengths are the unstrained crystal's, and the bare levels the strained film's.", "bare_work_function_eV": 4.35}, "fit": "22 cells of C(0001) on 2 of AgInTe₂(110), with [7-5-20] along [1-10], in 116.6 Å² and 256 atoms; the film is strained by +4.8% and −3.2% in the plane and +0.3% along its normal", "values": {"electron_barrier_eV": 0.09, "hole_barrier_eV": 0.71, "work_of_separation_J_per_m2": 0.2, "shortest_distance_across_A": 3.61, "interface_dipole_eV": -0.17}, "standard_errors": {"electron_barrier_eV": 0.2, "hole_barrier_eV": 0.2, "interface_dipole_eV": 0.2}, "definitions": {"electron_barrier_eV": "The substrate's conduction edge less the Fermi level.", "hole_barrier_eV": "The Fermi level less the substrate's valence edge.", "work_of_separation_J_per_m2": "The energy to part the interface into two relaxed slabs, with the film still strained.", "shortest_distance_across_A": "The shortest distance between an atom of the substrate and one of the film.", "interface_dipole_eV": "How far joining raises the film's levels against the substrate's, from where a common vacuum level puts them.", "standard_errors": "Rough allowances for tied endings, a field in a slab, charge in r²SCAN's bands or a semimetal's gap on the k-mesh. They aren't statistical, and leave out the method's own error."}, "search": ["the learned potential PET-MAD, with D3's dispersion, relaxed 32 placings, and has a work of separation of 0.12 J/m² for this one", "AgInTe₂ ends, before relaxing and in one cell of its face, in AgInTe₂, AgInTe₂ at 2.3 Å", "C ends, before relaxing and in one cell of its face, in C₂, C₂ at 3.3 Å"], "other_endings": [], "bonding": "shortest distance across 3.61 Å (C–Te, the film's atom first); contacts within 1.17 times their covalent radii and 0.7 Å of both atoms' shortest: none", "structure": {"cell_A": [[5.388, 7.442, 0.0], [-10.28, 7.442, 0.0], [0.0, 0.0, 50.4]], "symbols": "Te Ag In Te Te Ag In Te Te Ag In Te Te Ag In Te Te Ag In Te Te Ag In Te Te Ag In Te Te Ag In Te Te Ag In Te Te Ag In Te Te Ag In Te Te Ag In Te Te Ag In Te Te Ag In Te Te Ag In Te Te Ag In Te Te Ag In Te Te Ag In Te Te Ag In Te Te Ag In Te C C C C C C C C C C C C C C C C C C C C C C C C C C C C C C C C C C C C C C C C C C C C C C C C C C C C C C C C C C C C C C C C C C C C C C C C C C C C C C C C C C C C C C C C C C C C C C C C C C C C C C C C C C C C C C C C C C C C C C C C C C C C C C C C C C C C C C C C C C C C C C C C C C C C C C C C C C C C C C C C C C C C C C C C C C C C C C C C", "substrate_atoms": 80, "positions_from_the_learned_potential_A": [[-6.42, 10.29, 7.94], [0.92, 7.6, 8.69], [-1.62, 4.16, 8.63], [-1.25, 6.55, 7.43], [2.86, 6.51, 10.27], [-4.61, 14.59, 9.96], [2.59, 3.72, 10.26], [0.02, 2.61, 10.26], [-1.17, 6.5, 12.49], [-1.22, 3.72, 12.51], [-6.36, 7.44, 12.51], [-6.29, 10.25, 12.53], [0.07, 2.81, 14.79], [2.69, 3.72, 14.81], [-10.28, 7.44, 14.81], [2.74, 6.5, 14.83], [-6.31, 10.22, 17.08], [-6.36, 7.44, 17.1], [-1.22, 3.72, 17.1], [-1.15, 6.53, 17.12], [2.77, 6.53, 19.38], [5.39, 7.44, 19.4], [2.69, 3.72, 19.4], [0.05, 2.77, 19.42], [-1.17, 6.5, 21.68], [-1.22, 3.72, 21.7], [-6.36, 7.44, 21.7], [-6.29, 10.25, 21.72], [0.07, 2.81, 23.97], [2.69, 3.72, 23.99], [5.39, 7.44, 23.99], [2.74, 6.5, 24.01], [-6.34, 10.02, 26.23], [-6.13, 7.09, 26.52], [-1.33, 3.7, 26.26], [-1.08, 6.5, 26.25], [2.7, 6.54, 29.01], [4.85, 7.67, 27.82], [2.31, 4.16, 27.81], [-0.04, 2.89, 28.6], [1.42, 10.29, 7.94], [-6.92, 7.6, 8.69], [-4.07, 11.6, 8.63], [-3.69, 13.99, 7.43], [-4.97, 6.51, 10.27], [-2.17, 7.15, 9.96], [0.14, 11.16, 10.26], [-2.43, 10.05, 10.26], [-3.62, 13.94, 12.49], [-3.67, 11.16, 12.51], [1.47, 7.44, 12.51], [-3.84, 2.81, 12.53], [-2.37, 10.25, 14.79], [0.25, 11.16, 14.81], [-2.45, 7.44, 14.81], [-5.09, 6.5, 14.83], [1.52, 10.22, 17.08], [1.47, 7.44, 17.1], [-3.67, 11.16, 17.1], [-8.98, 6.53, 17.12], [-5.07, 6.53, 19.38], [-2.45, 7.44, 19.4], [0.25, 11.16, 19.4], [-2.4, 10.22, 19.42], [-3.62, 13.94, 21.68], [-3.67, 11.16, 21.7], [1.47, 7.44, 21.7], [-3.84, 2.81, 21.72], [-2.37, 10.25, 23.97], [0.25, 11.16, 23.99], [-2.45, 7.44, 23.99], [-5.09, 6.5, 24.01], [1.49, 10.03, 26.24], [1.71, 7.09, 26.53], [-3.78, 11.13, 26.26], [-8.91, 6.49, 26.25], [-5.18, 6.56, 29.02], [-3.0, 7.64, 27.83], [-5.54, 4.17, 27.82], [-2.48, 10.3, 28.6], [-4.18, 7.81, 42.97], [-5.3, 6.9, 42.97], [-4.38, 7.9, 39.38], [-5.64, 8.47, 39.39], [-4.23, 7.82, 35.92], [-5.35, 6.91, 35.91], [-4.39, 7.9, 32.45], [-5.65, 8.47, 32.42], [-6.56, 7.47, 42.97], [-7.68, 6.56, 42.97], [-6.76, 7.56, 39.38], [-8.02, 8.13, 39.39], [-6.61, 7.48, 35.91], [-7.72, 6.57, 35.92], [-6.77, 7.57, 32.42], [-8.03, 8.13, 32.4], [-2.18, 12.54, 42.97], [-3.3, 11.63, 42.97], [-2.37, 12.64, 39.38], [-3.64, 13.21, 39.39], [-2.22, 12.55, 35.91], [-3.34, 11.65, 35.91], [-2.39, 12.64, 32.43], [-3.65, 13.21, 32.4], [-3.18, 10.17, 42.97], [-4.3, 9.27, 42.97], [-3.37, 10.27, 39.38], [-4.64, 10.84, 39.39], [-3.22, 10.19, 35.91], [-4.34, 9.28, 35.91], [-3.4, 10.27, 32.43], [-4.66, 10.84, 32.41], [-7.94, 9.5, 42.97], [-9.06, 8.59, 42.97], [-8.14, 9.59, 39.38], [0.88, 2.72, 39.39], [-7.98, 9.5, 35.91], [-9.11, 8.6, 35.91], [-8.15, 9.59, 32.41], [0.86, 2.71, 32.42], [-8.95, 7.13, 42.97], [-4.67, 13.66, 42.97], [-9.14, 7.22, 39.38], [-0.12, 0.35, 39.39], [-8.99, 7.14, 35.91], [-4.73, 13.68, 35.91], [-9.15, 7.23, 32.4], [-0.14, 0.35, 32.42], [-4.56, 12.2, 42.97], [-5.68, 11.3, 42.97], [-4.75, 12.3, 39.38], [-6.02, 12.87, 39.39], [-4.61, 12.22, 35.91], [-5.73, 11.31, 35.92], [-4.77, 12.3, 32.41], [-6.03, 12.87, 32.42], [-5.56, 9.84, 42.97], [-6.68, 8.93, 42.97], [-5.75, 9.93, 39.38], [-7.02, 10.5, 39.39], [-5.61, 9.85, 35.91], [-6.72, 8.94, 35.91], [-5.78, 9.92, 32.4], [-7.04, 10.5, 32.41], [0.96, 4.09, 42.97], [-0.16, 3.18, 42.97], [0.76, 4.18, 39.38], [-0.5, 4.75, 39.39], [0.91, 4.1, 35.92], [-0.21, 3.19, 35.92], [0.75, 4.17, 32.44], [-0.51, 4.74, 32.43], [-0.05, 1.72, 42.97], [4.23, 8.25, 42.97], [-0.24, 1.81, 39.38], [-1.5, 2.38, 39.39], [-0.09, 1.73, 35.9], [4.18, 8.26, 35.91], [-0.26, 1.81, 32.43], [-1.52, 2.38, 32.43], [4.34, 6.79, 42.97], [3.22, 5.88, 42.97], [4.15, 6.88, 39.38], [2.88, 7.46, 39.39], [4.29, 6.8, 35.91], [3.17, 5.9, 35.91], [4.13, 6.89, 32.44], [2.86, 7.46, 32.46], [-6.94, 11.87, 42.97], [2.22, 3.52, 42.97], [3.15, 4.52, 39.38], [1.88, 5.09, 39.39], [-6.99, 11.88, 35.91], [2.18, 3.52, 35.91], [3.13, 4.52, 32.42], [1.87, 5.08, 32.44], [-1.42, 3.75, 42.97], [-2.54, 2.84, 42.97], [-1.62, 3.84, 39.38], [-2.88, 4.41, 39.39], [-1.47, 3.76, 35.93], [-2.59, 2.85, 35.93], [-1.63, 3.84, 32.43], [-2.89, 4.41, 32.44], [2.96, 8.82, 42.97], [1.84, 7.91, 42.97], [2.77, 8.91, 39.38], [1.5, 9.49, 39.39], [2.91, 8.83, 35.92], [1.79, 7.92, 35.92], [2.75, 8.91, 32.45], [1.48, 9.49, 32.44], [1.96, 6.45, 42.97], [0.84, 5.54, 42.97], [1.77, 6.55, 39.38], [0.5, 7.12, 39.39], [1.91, 6.46, 35.91], [0.79, 5.56, 35.92], [1.75, 6.54, 32.46], [0.48, 7.12, 32.45], [-2.8, 5.78, 42.97], [-3.92, 4.87, 42.97], [-3.0, 5.87, 39.38], [-4.26, 6.44, 39.39], [-2.85, 5.79, 35.93], [-3.96, 4.88, 35.93], [-3.01, 5.87, 32.46], [-4.27, 6.44, 32.46], [-3.81, 3.41, 42.97], [0.46, 9.94, 42.97], [-4.0, 3.5, 39.38], [-5.26, 4.07, 39.39], [-3.85, 3.42, 35.93], [0.42, 9.95, 35.93], [-4.01, 3.51, 32.45], [-5.28, 4.07, 32.46], [0.58, 8.48, 42.97], [-0.54, 7.57, 42.97], [0.39, 8.58, 39.38], [-0.88, 9.15, 39.39], [0.53, 8.49, 35.93], [-0.59, 7.59, 35.93], [0.37, 8.58, 32.44], [-0.9, 9.15, 32.44], [-0.42, 6.12, 42.97], [-1.54, 5.21, 42.97], [-0.61, 6.21, 39.38], [-1.88, 6.78, 39.39], [-0.47, 6.13, 35.92], [-1.59, 5.22, 35.93], [-0.63, 6.2, 32.44], [-1.89, 6.78, 32.45], [-5.18, 5.44, 42.97], [-0.91, 11.97, 42.97], [-5.38, 5.53, 39.38], [-6.64, 6.1, 39.39], [-5.23, 5.45, 35.92], [-0.96, 11.98, 35.92], [-5.39, 5.53, 32.47], [-6.66, 6.11, 32.44], [-0.8, 10.51, 42.97], [-1.92, 9.6, 42.97], [-0.99, 10.61, 39.38], [-2.26, 11.18, 39.39], [-0.84, 10.52, 35.92], [-1.96, 9.62, 35.92], [-1.01, 10.6, 32.45], [-2.27, 11.18, 32.43], [-1.8, 8.15, 42.97], [-2.92, 7.24, 42.97], [-1.99, 8.24, 39.38], [-3.26, 8.81, 39.39], [-1.85, 8.16, 35.93], [-2.97, 7.25, 35.93], [-2.02, 8.24, 32.44], [-3.28, 8.82, 32.44]], "relaxed_positions_A": [[-6.42, 10.29, 7.94], [0.92, 7.6, 8.69], [-1.62, 4.16, 8.63], [-1.25, 6.55, 7.43], [2.86, 6.51, 10.27], [-4.61, 14.59, 9.96], [2.59, 3.72, 10.26], [0.02, 2.61, 10.26], [-1.17, 6.5, 12.49], [-1.22, 3.72, 12.51], [-6.36, 7.44, 12.51], [-6.29, 10.25, 12.53], [0.07, 2.81, 14.79], [2.69, 3.72, 14.81], [-10.28, 7.44, 14.81], [2.74, 6.5, 14.83], [-6.31, 10.22, 17.08], [-6.36, 7.44, 17.1], [-1.22, 3.72, 17.1], [-1.15, 6.53, 17.12], [2.77, 6.53, 19.38], [5.39, 7.44, 19.4], [2.69, 3.72, 19.4], [0.05, 2.77, 19.42], [-1.17, 6.5, 21.68], [-1.22, 3.72, 21.7], [-6.36, 7.44, 21.7], [-6.29, 10.25, 21.72], [0.07, 2.81, 23.97], [2.69, 3.72, 23.99], [5.39, 7.44, 23.99], [2.74, 6.5, 24.01], [-6.34, 10.06, 26.24], [-6.15, 7.21, 26.51], [-1.29, 3.7, 26.3], [-1.09, 6.51, 26.27], [2.65, 6.57, 28.98], [4.91, 7.64, 27.95], [2.34, 4.11, 27.96], [-0.06, 2.85, 28.67], [1.42, 10.29, 7.94], [-6.92, 7.6, 8.69], [-4.07, 11.6, 8.63], [-3.69, 13.99, 7.43], [-4.97, 6.51, 10.27], [-2.17, 7.15, 9.96], [0.14, 11.16, 10.26], [-2.43, 10.05, 10.26], [-3.62, 13.94, 12.49], [-3.67, 11.16, 12.51], [1.47, 7.44, 12.51], [-3.84, 2.81, 12.53], [-2.37, 10.25, 14.79], [0.25, 11.16, 14.81], [-2.45, 7.44, 14.81], [-5.09, 6.5, 14.83], [1.52, 10.22, 17.08], [1.47, 7.44, 17.1], [-3.67, 11.16, 17.1], [-8.98, 6.53, 17.12], [-5.07, 6.53, 19.38], [-2.45, 7.44, 19.4], [0.25, 11.16, 19.4], [-2.4, 10.22, 19.42], [-3.62, 13.94, 21.68], [-3.67, 11.16, 21.7], [1.47, 7.44, 21.7], [-3.84, 2.81, 21.72], [-2.37, 10.25, 23.97], [0.25, 11.16, 23.99], [-2.45, 7.44, 23.99], [-5.09, 6.5, 24.01], [1.5, 10.07, 26.25], [1.68, 7.21, 26.51], [-3.74, 11.14, 26.29], [-8.92, 6.51, 26.27], [-5.18, 6.58, 28.99], [-2.94, 7.64, 27.94], [-5.5, 4.12, 27.95], [-2.5, 10.29, 28.66], [-4.08, 7.78, 42.76], [-5.2, 6.87, 42.76], [-4.27, 7.87, 39.18], [-5.54, 8.44, 39.18], [-4.25, 7.82, 35.84], [-5.37, 6.9, 35.84], [-4.37, 7.9, 32.47], [-5.63, 8.47, 32.45], [-6.46, 7.44, 42.76], [-7.58, 6.53, 42.76], [-6.65, 7.53, 39.18], [-7.92, 8.1, 39.18], [-6.63, 7.48, 35.83], [-7.75, 6.57, 35.83], [-6.75, 7.56, 32.45], [-8.01, 8.14, 32.43], [-2.07, 12.52, 42.76], [-3.19, 11.61, 42.76], [-2.27, 12.61, 39.18], [-3.53, 13.18, 39.18], [-2.25, 12.55, 35.83], [-3.36, 11.64, 35.83], [-2.36, 12.64, 32.45], [-3.62, 13.21, 32.43], [-3.08, 10.15, 42.76], [-4.19, 9.24, 42.76], [-3.27, 10.24, 39.18], [-4.53, 10.81, 39.18], [-3.25, 10.18, 35.83], [-4.36, 9.27, 35.83], [-3.36, 10.27, 32.45], [-4.63, 10.84, 32.44], [-7.84, 9.47, 42.76], [-8.96, 8.56, 42.76], [-8.03, 9.56, 39.18], [0.98, 2.69, 39.18], [-8.01, 9.51, 35.83], [-9.12, 8.6, 35.82], [-8.13, 9.6, 32.44], [0.89, 2.73, 32.44], [-8.84, 7.1, 42.76], [-4.57, 13.64, 42.76], [-9.03, 7.2, 39.18], [-0.02, 0.32, 39.18], [-9.01, 7.14, 35.82], [-4.74, 13.67, 35.83], [-9.12, 7.22, 32.43], [-0.11, 0.35, 32.44], [-4.46, 12.18, 42.76], [-5.57, 11.27, 42.76], [-4.65, 12.27, 39.18], [-5.91, 12.84, 39.18], [-4.63, 12.22, 35.83], [-5.74, 11.31, 35.82], [-4.74, 12.3, 32.43], [-6.0, 12.87, 32.44], [-5.46, 9.81, 42.76], [-6.57, 8.9, 42.76], [-5.65, 9.9, 39.18], [-6.91, 10.47, 39.18], [-5.63, 9.85, 35.83], [-6.74, 8.94, 35.83], [-5.75, 9.93, 32.43], [-7.01, 10.51, 32.43], [1.06, 4.06, 42.76], [-0.06, 3.15, 42.76], [0.87, 4.15, 39.18], [-0.4, 4.72, 39.18], [0.89, 4.1, 35.83], [-0.22, 3.19, 35.83], [0.78, 4.18, 32.46], [-0.49, 4.75, 32.46], [0.06, 1.69, 42.76], [4.33, 8.22, 42.76], [-0.13, 1.78, 39.18], [-1.4, 2.35, 39.18], [-0.11, 1.73, 35.83], [4.16, 8.26, 35.83], [-0.22, 1.81, 32.45], [-1.49, 2.39, 32.46], [4.44, 6.76, 42.76], [3.33, 5.86, 42.76], [4.25, 6.86, 39.18], [2.99, 7.43, 39.18], [4.27, 6.8, 35.83], [3.16, 5.9, 35.83], [4.16, 6.89, 32.46], [2.9, 7.46, 32.48], [-6.84, 11.84, 42.76], [2.33, 3.49, 42.76], [3.25, 4.49, 39.18], [1.99, 5.06, 39.18], [-7.01, 11.88, 35.83], [2.16, 3.53, 35.83], [3.16, 4.52, 32.45], [1.89, 5.09, 32.47], [-1.32, 3.72, 42.76], [-2.44, 2.81, 42.76], [-1.51, 3.81, 39.18], [-2.78, 4.38, 39.18], [-1.49, 3.76, 35.84], [-2.6, 2.85, 35.84], [-1.61, 3.85, 32.45], [-2.87, 4.42, 32.46], [3.07, 8.79, 42.76], [1.95, 7.88, 42.76], [2.87, 8.89, 39.18], [1.61, 9.46, 39.18], [2.9, 8.83, 35.83], [1.78, 7.93, 35.84], [2.78, 8.92, 32.47], [1.52, 9.49, 32.46], [2.06, 6.43, 42.76], [0.95, 5.52, 42.76], [1.87, 6.52, 39.18], [0.61, 7.09, 39.18], [1.89, 6.47, 35.84], [0.78, 5.56, 35.83], [1.78, 6.55, 32.48], [0.51, 7.12, 32.47], [-2.7, 5.75, 42.76], [-3.82, 4.84, 42.76], [-2.89, 5.84, 39.18], [-4.16, 6.41, 39.18], [-2.87, 5.79, 35.84], [-3.98, 4.88, 35.84], [-2.98, 5.87, 32.46], [-4.25, 6.44, 32.48], [-3.7, 3.38, 42.76], [0.57, 9.91, 42.76], [-3.89, 3.47, 39.18], [-5.16, 4.05, 39.18], [-3.87, 3.42, 35.84], [0.4, 9.95, 35.84], [-3.98, 3.5, 32.47], [-5.25, 4.07, 32.47], [0.68, 8.46, 42.76], [-0.43, 7.55, 42.76], [0.49, 8.55, 39.18], [-0.77, 9.12, 39.18], [0.51, 8.5, 35.84], [-0.6, 7.59, 35.84], [0.4, 8.58, 32.46], [-0.87, 9.15, 32.46], [-0.32, 6.09, 42.76], [-1.44, 5.18, 42.76], [-0.51, 6.18, 39.18], [-1.77, 6.75, 39.18], [-0.49, 6.13, 35.84], [-1.6, 5.22, 35.84], [-0.6, 6.21, 32.46], [-1.87, 6.78, 32.46], [-5.08, 5.41, 42.76], [-0.81, 11.94, 42.76], [-5.27, 5.5, 39.18], [-6.54, 6.07, 39.18], [-5.25, 5.45, 35.84], [-0.98, 11.98, 35.83], [-5.37, 5.53, 32.48], [-6.63, 6.11, 32.47], [-0.7, 10.49, 42.76], [-1.81, 9.58, 42.76], [-0.89, 10.58, 39.18], [-2.15, 11.15, 39.18], [-0.87, 10.52, 35.84], [-1.98, 9.61, 35.84], [-0.98, 10.61, 32.46], [-2.25, 11.18, 32.46], [-1.7, 8.12, 42.76], [-2.81, 7.21, 42.76], [-1.89, 8.21, 39.18], [-3.15, 8.78, 39.18], [-1.87, 8.16, 35.84], [-2.99, 7.25, 35.84], [-1.99, 8.24, 32.46], [-3.25, 8.81, 32.46]], "largest_force_eV_per_A": 0.194}, "notes_on_the_results": {"warnings": ["The Fermi level has reached r²SCAN's own conduction band, whose carriers hold it back, so the barriers are less sure. The edges are read just behind the relaxed atoms.", "C has few states at its Fermi level, which its faces, strain or doping can therefore move, and it's calculated without spin–orbit coupling."]}, "run_times": ["structure search with the learned potential PET-MAD and D3 (256 atoms): 917 s on 16 vCPUs (AMD EPYC).", "r²SCAN+rVV10 potentials and edges of a bulk crystal in our DFT code (8 atoms): 6 s on 16 vCPUs (AMD EPYC).", "HSE06 band edges of a bulk crystal in our DFT code (8 atoms): 16 s on 16 vCPUs (AMD EPYC).", "r²SCAN+rVV10 relaxation of a slab in our DFT code, 4 runs (80 to 256 atoms): 100 to 2,127 s each on 16 vCPUs (Intel Xeon).", "r²SCAN+rVV10 single point of a slab in our DFT code (256 atoms): 703 s on 60 vCPUs (Intel Xeon).", "r²SCAN+rVV10 single point of a slab in our DFT code, 2 runs (80 to 176 atoms): 126 to 442 s each on 16 vCPUs (AMD EPYC, Intel Xeon)."]}